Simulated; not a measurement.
{"material": "R-3m GeSb₂Te₄(0001) on Fm-3m MgS(100)", "family": "junctions of semiconductors and insulators", "design": {"substrate": "MgS", "film": "GeSb2Te4", "fit": 1}, "method": "One abrupt interface between two stoichiometric slabs in vacuum, at 0 K, with the film strained to the substrate. Indices are on the axes of each space group's standard setting. Each crystal was relaxed beforehand in r²SCAN+rVV10 in VASP. The learned potential PET-MAD ranked its faces and endings, and with D3 chose the arrangement, and but for magnetic metals and some other magnets set the film's thinning and inner displacements and each slab's far face, which DFT holds as they are. r²SCAN+rVV10 in our DFT code (PAW, 480 eV, dipole correction) relaxed up to 6 Å on each side of the interface, and the same atoms of each slab alone, for up to three pairs of endings. The values are those of the pair with the highest work of separation less the cost of its two cuts, which is the potential's less what the bare slabs gain in DFT. Band edges are those of the unstrained bulk crystals in HSE06, plus any spin–orbit shift, lined up by the atoms' potentials in each slab's middle, and followed to the interface along any field there. The spin–orbit shifts of GeSb₂Te₄ are HSE06's own, on that build. They're how far the whole zone's edges move, against the mean potential, when the coupling is turned on.", "check_against_measurements": {"summary": "The valence offsets were compared with published measurements on 103 pairs, whatever face was measured, and the conduction offsets on 40, many of them derived from measured gaps. They were 0.91 and 0.93 eV off (root mean square). Half of the valence offsets were within 0.38 eV, but 19 missed by over 1 eV, and the worst by 3.9 eV. Sorted afterwards, those with a face that is said to be made neutral by a partly filled plane, or with a warning of a field, did no better than predicting no change, and those with a gap of over 6 eV were about 1.2 eV off. The work and the dipole are unchecked. About a fifth of the library was added after this comparison: most of its magnets, ordered alloys and semimetals, every crystal of over 24 atoms, and those with Pr, Nd or a noble gas.", "properties": {"valence offset": {"bar": "missed, with a mean error in a change of 0.92 eV, against a bar of 0.35 and 1.76 for predicting no change", "least_change_taken_as_resolved": "0.95 eV"}, "conduction offset": {"bar": "missed, with a mean error in a change of 0.70 eV, against a bar of 0.35 and 1.42 for predicting no change", "least_change_taken_as_resolved": "0.95 eV"}}}, "known_limit": "Our DFT code often warns that a k-mesh, which is shifted off Γ, lacks the crystal's symmetry. For 107 bulk crystals with that warning, the HSE06 gaps were within 0.1 eV of VASP's. Its effect on the slabs is untested.", "warnings": ["GeSb₂Te₄ is a small ordered cell, which stands for a crystal whose mixed atoms are usually disordered. Its gap and band edges may differ from a random one's by a few tenths of an eV.", "Nothing tests how far the two crystals would react in time, or whether this interface could be grown. Other faces, endings or oxygen contents can give very different values."], "caution": "Some of these results are doubtful; see the notes after them.", "substrate": {"formula": "MgS", "space_group": "Fm-3m", "lattice_lengths_A": [5.18, 5.18, 5.18], "face": "(100)", "cells_in_the_ending": 1, "outer_planes_before_relaxing": "MgS, MgS at 2.6 Å", "on_the_relaxed_bare_face": "each element's outermost atom lies at a depth of 0.0 Å for S and 0.2 Å for Mg", "hse06_gap_eV": 3.83, "r2scan_rvv10_gap_without_spin_orbit_coupling_eV": 3.46, "spin_orbit_coupling_included": false, "bare_ionisation_energy_eV": 6.0, "bare_electron_affinity_eV": 2.16}, "film": {"formula": "GeSb2Te4", "space_group": "R-3m", "lattice_lengths_A": [4.26, 4.26, 41.25], "face": "(0001)", "cells_in_the_ending": 1, "outer_planes_before_relaxing": "Te, Sb at 1.7 Å", "on_the_relaxed_bare_face": "each element's outermost atom lies at a depth of 0.0 Å for Te, 1.7 Å for Sb and 5.3 Å for Ge", "note": "The lattice lengths are the unstrained crystal's, and the bare levels the strained film's.", "hse06_gap_eV": 0.12, "r2scan_rvv10_gap_without_spin_orbit_coupling_eV": 0.31, "spin_orbit_coupling_included": true, "bare_ionisation_energy_eV": 4.64, "bare_electron_affinity_eV": 4.52}, "fit": "5 cells of GeSb₂Te₄(0001) on 6 of MgS(100), with [10-10] along [011], in 80.5 Å² and 154 atoms; the film is strained by +3.2% and −0.7% in the plane and −1.3% along its normal", "values": {"valence_offset_eV": 1.28, "conduction_offset_eV": -2.43, "work_of_separation_J_per_m2": 0.32, "shortest_distance_across_A": 3.3, "interface_dipole_eV": -0.08, "alignment": "straddling (type I), with the lower conduction edge in GeSb₂Te₄ and the higher valence edge in GeSb₂Te₄"}, "standard_errors": {}, "definitions": {"valence_offset_eV": "The film's valence edge less the substrate's.", "conduction_offset_eV": "The film's conduction edge less the substrate's.", "work_of_separation_J_per_m2": "The energy to part the interface into two relaxed slabs, with the film still strained.", "shortest_distance_across_A": "The shortest distance between an atom of the substrate and one of the film.", "interface_dipole_eV": "How far joining raises the film's levels against the substrate's, from where a common vacuum level puts them."}, "search": ["the learned potential PET-MAD, with D3's dispersion, relaxed 32 placings, and has a work of separation of 0.35 J/m² for this one", "MgS ends, before relaxing and in one cell of its face, in MgS, MgS at 2.6 Å", "GeSb₂Te₄ ends, before relaxing and in one cell of its face, in Te, Sb at 1.7 Å"], "other_endings": [], "bonding": "shortest distance across 3.30 Å (Te–Mg, the film's atom first); contacts within 1.17 times their covalent radii and 0.7 Å of both atoms' shortest: none", "structure": {"cell_A": [[-7.326, 0.0, 0.0], [-3.663, -10.989, 0.0], [0.0, 0.0, 56.0]], "symbols": "Mg S Mg S Mg S Mg S Mg S Mg S Mg S Mg S Mg S Mg S Mg S Mg S Mg S Mg S Mg S Mg S Mg S Mg S Mg S Mg S Mg S Mg S Mg S Mg S Mg S Mg S Mg S Mg S Mg S Mg S Mg S Mg S Mg S Mg S Mg S Mg S Mg S Mg S Mg S Mg S Mg S Mg S Te Sb Te Ge Te Sb Te Te Sb Te Ge Te Sb Te Te Sb Te Ge Te Sb Te Te Sb Te Ge Te Sb Te Te Sb Te Ge Te Sb Te Te Sb Te Ge Te Sb Te Te Sb Te Ge Te Sb Te Te Sb Te Ge Te Sb Te Te Sb Te Ge Te Sb Te Te Sb Te Ge Te Sb Te", "substrate_atoms": 84, "positions_from_the_learned_potential_A": [[-3.67, -3.66, 6.69], [-5.5, -5.5, 6.51], [-5.49, -5.5, 9.12], [-7.33, -3.67, 9.2], [-7.33, -7.33, 11.76], [-5.49, -5.49, 11.76], [-5.49, -5.49, 14.35], [-3.66, -7.33, 14.35], [-7.33, -7.33, 16.94], [-5.49, -5.49, 16.94], [-5.48, -5.49, 19.56], [-7.32, -7.32, 19.5], [-7.32, -7.32, 22.0], [-5.49, -5.49, 22.16], [-3.67, -0.0, 6.69], [-5.5, -1.84, 6.51], [-5.49, -1.83, 9.12], [-7.33, -0.0, 9.2], [-7.33, -3.66, 11.76], [-5.49, -1.83, 11.76], [-5.49, -1.83, 14.35], [-3.66, -3.66, 14.35], [-7.33, -3.66, 16.94], [-5.49, -1.83, 16.94], [-5.49, -1.83, 19.57], [-7.32, -3.66, 19.5], [-7.32, -3.66, 21.99], [-5.49, -1.83, 22.16], [-7.33, -3.66, 6.69], [-1.83, -5.5, 6.51], [-9.16, -5.5, 9.12], [-3.66, -3.67, 9.2], [-3.66, -7.33, 11.76], [-1.83, -5.49, 11.76], [-1.83, -5.49, 14.35], [-7.33, -7.33, 14.35], [-3.66, -7.33, 16.94], [-1.83, -5.49, 16.94], [-1.84, -5.49, 19.57], [-3.66, -7.33, 19.52], [-3.66, -7.32, 22.08], [-9.15, -5.49, 22.17], [-0.0, -0.0, 6.69], [-1.83, -1.84, 6.51], [-1.83, -1.83, 9.12], [-3.66, -0.0, 9.2], [-3.66, -3.66, 11.76], [-1.83, -1.83, 11.76], [-1.83, -1.83, 14.35], [-7.33, -3.66, 14.35], [-3.66, -3.66, 16.94], [-1.83, -1.83, 16.94], [-1.84, -1.83, 19.57], [-3.66, -3.66, 19.52], [-3.66, -3.66, 22.08], [-1.83, -1.83, 22.16], [-3.67, -7.33, 6.69], [-5.5, -9.16, 6.51], [-5.49, -9.16, 9.12], [-7.33, -7.33, 9.2], [-3.66, -0.0, 11.76], [-5.49, -9.16, 11.76], [-5.49, -9.16, 14.35], [-0.0, -0.0, 14.35], [-3.66, -0.0, 16.94], [-5.49, -9.16, 16.94], [-5.49, -9.16, 19.57], [-7.32, -10.98, 19.52], [-7.32, -10.98, 22.06], [-5.49, -9.15, 22.16], [-7.33, -7.33, 6.69], [-9.16, -9.16, 6.51], [-9.16, -9.16, 9.12], [-3.66, -7.33, 9.2], [0.0, 0.0, 11.76], [-9.16, -9.16, 11.76], [-9.16, -9.16, 14.35], [-7.33, -10.99, 14.35], [0.0, 0.0, 16.94], [-9.16, -9.16, 16.94], [-9.16, -9.16, 19.57], [-7.32, -0.0, 19.52], [-7.32, -0.0, 22.05], [-9.16, -9.15, 22.17], [-8.32, -3.37, 49.49], [-7.13, -5.57, 47.82], [-5.94, -3.37, 45.83], [-8.44, -3.37, 44.19], [-7.23, -5.57, 42.52], [-2.35, -5.56, 40.53], [-1.15, -3.37, 38.86], [-7.18, -5.57, 35.95], [-5.98, -3.37, 34.27], [-8.43, -3.37, 32.29], [-7.22, -5.57, 30.62], [-2.35, -5.56, 28.95], [-1.23, -3.39, 27.0], [-7.32, -5.57, 25.34], [-4.65, -5.57, 49.49], [-3.47, -7.76, 47.82], [-2.28, -5.56, 45.83], [-4.78, -5.57, 44.19], [-3.56, -7.76, 42.52], [-6.02, -7.76, 40.53], [-4.81, -5.57, 38.86], [-3.52, -7.76, 35.95], [-2.32, -5.57, 34.27], [-4.77, -5.57, 32.29], [-3.56, -7.76, 30.62], [-6.06, -7.75, 29.0], [-4.89, -5.57, 26.97], [-3.69, -7.72, 25.31], [-4.65, -9.96, 49.49], [-7.13, -1.17, 47.82], [-9.61, -9.96, 45.83], [-4.78, -9.96, 44.19], [-7.23, -1.17, 42.52], [-2.35, -1.17, 40.53], [-4.81, -9.96, 38.86], [-7.18, -1.17, 35.95], [-9.64, -9.96, 34.27], [-4.77, -9.96, 32.29], [-7.22, -1.17, 30.62], [-2.37, -1.16, 28.97], [-4.89, -10.0, 26.97], [-7.32, -1.1, 25.31], [-8.32, -7.76, 49.49], [-7.13, -9.96, 47.82], [-5.94, -7.76, 45.83], [-8.44, -7.76, 44.19], [-7.23, -9.96, 42.52], [-9.68, -9.96, 40.53], [-8.47, -7.77, 38.86], [-7.18, -9.96, 35.95], [-5.98, -7.76, 34.27], [-8.43, -7.76, 32.29], [-7.22, -9.96, 30.62], [-9.7, -9.96, 28.98], [-8.56, -7.74, 27.0], [-7.33, -10.03, 25.31], [-4.65, -1.17, 49.49], [-3.47, -3.37, 47.82], [-2.28, -1.17, 45.83], [-4.78, -1.17, 44.19], [-3.56, -3.37, 42.52], [-6.02, -3.37, 40.53], [-4.81, -1.17, 38.86], [-3.52, -3.37, 35.95], [-2.32, -1.17, 34.27], [-4.77, -1.17, 32.29], [-3.56, -3.37, 30.62], [-6.06, -3.37, 29.0], [-4.89, -1.14, 26.97], [-3.69, -3.4, 25.32]], "relaxed_positions_A": [[-3.67, -3.66, 6.69], [-5.5, -5.5, 6.51], [-5.49, -5.5, 9.12], [-7.33, -3.67, 9.2], [-7.33, -7.33, 11.76], [-5.49, -5.49, 11.76], [-5.49, -5.49, 14.35], [-3.66, -7.33, 14.35], [-7.33, -7.33, 16.94], [-5.49, -5.49, 16.94], [-5.49, -5.49, 19.57], [-7.33, -7.33, 19.51], [-7.32, -7.32, 22.01], [-5.49, -5.49, 22.18], [-3.67, -0.0, 6.69], [-5.5, -1.84, 6.51], [-5.49, -1.83, 9.12], [-7.33, -0.0, 9.2], [-7.33, -3.66, 11.76], [-5.49, -1.83, 11.76], [-5.49, -1.83, 14.35], [-3.66, -3.66, 14.35], [-7.33, -3.66, 16.94], [-5.49, -1.83, 16.94], [-5.49, -1.83, 19.57], [-7.33, -3.66, 19.51], [-7.32, -3.66, 22.0], [-5.49, -1.83, 22.19], [-7.33, -3.66, 6.69], [-1.83, -5.5, 6.51], [-9.16, -5.5, 9.12], [-3.66, -3.67, 9.2], [-3.66, -7.33, 11.76], [-1.83, -5.49, 11.76], [-1.83, -5.49, 14.35], [-7.33, -7.33, 14.35], [-3.66, -7.33, 16.94], [-1.83, -5.49, 16.94], [-1.84, -5.49, 19.57], [-3.66, -7.33, 19.53], [-3.66, -7.32, 22.06], [-9.16, -5.49, 22.18], [-0.0, -0.0, 6.69], [-1.83, -1.84, 6.51], [-1.83, -1.83, 9.12], [-3.66, -0.0, 9.2], [-3.66, -3.66, 11.76], [-1.83, -1.83, 11.76], [-1.83, -1.83, 14.35], [-7.33, -3.66, 14.35], [-3.66, -3.66, 16.94], [-1.83, -1.83, 16.94], [-1.84, -1.83, 19.57], [-3.66, -3.66, 19.53], [-3.66, -3.66, 22.06], [-1.83, -1.83, 22.19], [-3.67, -7.33, 6.69], [-5.5, -9.16, 6.51], [-5.49, -9.16, 9.12], [-7.33, -7.33, 9.2], [-3.66, 0.0, 11.76], [-5.49, -9.16, 11.76], [-5.49, -9.16, 14.35], [0.0, 0.0, 14.35], [-3.66, 0.0, 16.94], [-5.49, -9.16, 16.94], [-5.49, -9.16, 19.57], [-7.33, -10.99, 19.53], [-7.32, -10.99, 22.05], [-5.49, -9.15, 22.19], [-7.33, -7.33, 6.69], [-9.16, -9.16, 6.51], [-9.16, -9.16, 9.12], [-3.66, -7.33, 9.2], [0.0, 0.0, 11.76], [-9.16, -9.16, 11.76], [-9.16, -9.16, 14.35], [-7.33, -10.99, 14.35], [0.0, 0.0, 16.94], [-9.16, -9.16, 16.94], [-9.16, -9.16, 19.57], [-7.33, 0.0, 19.52], [-7.32, -0.0, 22.04], [-9.16, -9.16, 22.19], [-8.3, -3.37, 49.55], [-7.12, -5.57, 47.88], [-5.93, -3.37, 45.89], [-8.43, -3.37, 44.25], [-7.21, -5.57, 42.57], [-2.34, -5.56, 40.59], [-1.14, -3.37, 38.91], [-7.17, -5.57, 36.01], [-5.97, -3.37, 34.33], [-8.42, -3.37, 32.34], [-7.21, -5.57, 30.67], [-2.36, -5.56, 28.98], [-1.22, -3.39, 27.04], [-7.34, -5.57, 25.36], [-4.64, -5.57, 49.55], [-3.46, -7.76, 47.88], [-2.27, -5.56, 45.89], [-4.77, -5.57, 44.25], [-3.55, -7.76, 42.57], [-6.0, -7.76, 40.59], [-4.8, -5.57, 38.91], [-3.51, -7.76, 36.01], [-2.3, -5.57, 34.33], [-4.76, -5.57, 32.34], [-3.54, -7.76, 30.67], [-6.05, -7.75, 29.02], [-4.89, -5.57, 27.0], [-3.69, -7.73, 25.35], [-4.64, -9.96, 49.55], [-7.12, -1.17, 47.88], [-9.6, -9.96, 45.89], [-4.77, -9.96, 44.25], [-7.21, -1.17, 42.57], [-2.34, -1.17, 40.59], [-4.8, -9.96, 38.91], [-7.17, -1.17, 36.01], [-9.63, -9.96, 34.33], [-4.76, -9.96, 32.34], [-7.21, -1.17, 30.67], [-2.37, -1.16, 29.0], [-4.89, -9.99, 27.01], [-7.34, -1.11, 25.34], [-8.3, -7.76, 49.55], [-7.12, -9.96, 47.88], [-5.93, -7.76, 45.89], [-8.43, -7.76, 44.25], [-7.21, -9.96, 42.57], [-9.67, -9.96, 40.59], [-8.46, -7.77, 38.91], [-7.17, -9.96, 36.01], [-5.97, -7.76, 34.33], [-8.42, -7.76, 32.34], [-7.21, -9.96, 30.67], [-9.7, -9.96, 29.01], [-8.55, -7.74, 27.04], [-7.34, -10.01, 25.35], [-4.64, -1.17, 49.55], [-3.46, -3.37, 47.88], [-2.27, -1.17, 45.89], [-4.77, -1.17, 44.25], [-3.55, -3.37, 42.57], [-6.0, -3.37, 40.59], [-4.8, -1.17, 38.91], [-3.51, -3.37, 36.01], [-2.3, -1.17, 34.33], [-4.76, -1.17, 32.34], [-3.54, -3.37, 30.67], [-6.05, -3.37, 29.03], [-4.89, -1.14, 27.01], [-3.69, -3.39, 25.35]], "largest_force_eV_per_A": 0.031}, "notes_on_the_results": {"warnings": ["Spin–orbit coupling may close or invert GeSb₂Te₄'s gap, so its edges may be out by a few tenths of an eV.", "The comparison with measurements had no search of the whole zone, and took every spin–orbit shift from r²SCAN, so it doesn't test how the edges of GeSb₂Te₄ are found here."]}, "run_times": ["structure search with the learned potential PET-MAD and D3 (154 atoms): 151 s on 16 vCPUs (Intel Xeon).", "r²SCAN+rVV10 potentials and edges of a bulk crystal in our DFT code, 2 runs (2 to 7 atoms): 3 to 18 s each on 16 vCPUs (AMD EPYC, Intel Xeon).", "HSE06 band edges of a bulk crystal in our DFT code, 2 runs (2 to 7 atoms): 4 to 31 s each on 16 vCPUs (AMD EPYC).", "r²SCAN+rVV10 relaxation of a slab in our DFT code, 3 runs (70 to 154 atoms): 63 to 628 s each on 16 vCPUs (AMD EPYC, Intel Xeon).", "r²SCAN+rVV10 single point of a slab in our DFT code, 3 runs (70 to 154 atoms): 20 to 169 s each on 16 vCPUs (AMD EPYC, Intel Xeon).", "HSE06 band edges of MgS, at listed points and over the zone, in our DFT code (2 atoms): 9 s on 16 vCPUs (AMD EPYC).", "HSE06 band edges of GeSb₂Te₄, at listed points and over the zone, in our DFT code (7 atoms): 35 s on 16 vCPUs (Intel Xeon).", "HSE06 band edges of GeSb₂Te₄ over the zone, without and with spin–orbit coupling, each started from r²SCAN, in our DFT code (7 atoms): 131 s on 16 vCPUs (Intel Xeon)."]}